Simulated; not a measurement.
{"capacitor": "A film of polar (Pca2₁) Hf₀.₅Zr₀.₅O₂ (001), 8 cation planes thick, at the polar bulk's lattice, between O-ended IrO₂(100) electrodes, polarised upwards, with one O vacancy in the outermost layer at the top face", "model": "It's a periodic stack at 0 K, which starts as one domain with abrupt, coherent interfaces, though the search may move their outermost anions. One slab of the electrode joins the film's top to the next image's bottom, which shorts the capacitor. The cell's area is 79.2 Å², each plane has 6 of the film's cations, and the electrodes are strained onto it. The alloy is one ordered arrangement, with the same composition in every layer, so its gap can differ from a random alloy's. Unless a change is named, the film starts stoichiometric, with each face ending in half of a plane of O, one for each outermost cation. Polarisation is counted from the cubic fluorite's, with every O kept between its two planes of cations.", "method": "Plane-wave PAW DFT in VASP 6.6.1 at 520 eV, with 2 irreducible k-points, Gaussian smearing of 0.15 eV and no spin. For each face the learned potential PET-MAD proposed structures, from a basin-hopping search of the registry and the outermost atoms' places, at one orientation of the electrode. Where it found several low ones, they were ranked by three DFT steps each, in a film of 6 cation planes whose middle was held as in the bulk. The whole stack's atoms and its third cell vector were then relaxed in r²SCAN+rVV10, with PET-MAD proposing the steps. Every other method is a single point on that structure. In that relaxed stack PET-MAD tried 18 anions to take. After three DFT steps its best starts had -0.15 eV (where the defect left its sort of site), 2.27 eV (from the unrelaxed site), -0.15 eV (where the defect left its sort of site) and 0.00 eV over the one that was relaxed in r²SCAN+rVV10, as a neutral cell. We tried no start in which one of the electrode's own O refills the site. That could be far lower, so the vacancy may be only metastable. The defect repeats every 79 Å² (1.3×10¹⁴ cm⁻²), with its nearest image 5.2 Å away. A defect can trade electrons with the electrodes, and a charged one is then a sheet of charge, which can cost more than a dilute one would. The O goes to O₂ at 0 K, with no zero-point energy or correction of the molecule's binding. Where atoms took each other's sites, the defect is given where it ended. The emptied site is carried with the cation planes beside it. The bands' shifts are those of the electrostatic potential at the cations. A barrier is the distance from the Fermi level to the film's band edge, extrapolated to its outermost cations along the straight line of the electrostatic potential at its middle's atoms, whose slope is the field. In a polar (001) fluorite that line is fitted with a tail from each face, which falls to 31% a plane, so its field is the one that the middle would have without the faces' distortions. r²SCAN+rVV10's edges are those of a crystal that repeats the film's middle, on a Γ-centred mesh and without spin–orbit coupling. A layer's offset is null where it lacks a fifth or more of the bulk's anions. The outermost layer has the O on both sides of the outermost cations.", "known_errors": "These energies have no measured values to be checked against. Faces of nearly the same energy can have very different barriers, and the search can miss a lower one. Between HfO₂, Hf₀.₅Zr₀.₅O₂ and ZrO₂ on one electrode, beyond the usual shift between those films, 30% of the barriers differed by over 0.25 eV (14% of their mean), and the worst by 2.5 eV, which can reverse the change on switching. So such a difference may come from the face that was found, and not from the film or electrode.", "numerical_checks": "The relaxation took 5 DFT points, and left a largest force of 0.025 eV/Å. A single point with spin, repeated with a tighter tolerance as it hadn't settled, ended with moments of up to 0.50 µB, on Ir, and an energy 0.103 eV a cell lower.", "the_film's_bulk": {"lattice": "stress-free", "atoms_in_its_cell": 12, "that_cell's_r²SCAN+rVV10_edges_A": [5.245, 5.035, 5.057], "angles_deg": [90.0, 90.0, 90.0], "gaps_eV": {"r²SCAN+rVV10": 4.59, "PBEsol": 4.03, "LDA": 3.97, "RPBE": 4.14, "TASK": 5.33, "HSE06": 5.75}, "the_polar_phase's_r²SCAN+rVV10_polarisation_across_the_film_uC_per_cm2": 54.7, "its_PBEsol_optical_permittivity": 5.22}, "the_electrodes": {"crystal": "rutile IrO₂", "face": "O-ended IrO₂(100)", "r²SCAN+rVV10_bulk_a_b_c_A": [4.493, 4.493, 3.176], "principal_strains_to_fit_the_film_percent": [-2.9, -4.7], "atomic_planes": 15, "atoms_in_its_first_plane": {"O": 6}}, "energy_to_make_it_eV": {"r²SCAN+rVV10": 3.17, "PBEsol": 3.05, "LDA": 3.54, "RPBE": 2.44, "the_methods_agree_in_sign": "yes", "PBEsol_on_a_finer_k-mesh": 3.05, "r²SCAN+rVV10_with_spin": 3.19}, "without_the_defect": {"outcome": "It stays polar, with 58% of the bulk's polarisation across its middle, though at a face it became distorted.", "r²SCAN+rVV10_barriers_at_the_bottom_and_top_eV": {"for_electrons": [3.6, 1.8], "for_holes": [0.99, 2.79]}, "r²SCAN+rVV10_upward_field_MV_per_cm": -10.2}, "r²SCAN+rVV10_surroundings": {"the_emptied_site": {"height_above_the_bottom_cation_plane_A": 18.97, "its_nearest_atoms_before_A": "Ir 1.90; Hf 1.91; O 2.60; O 2.64; O 2.68; O 2.70; O 2.71; O 2.73", "and_after_A": "Ir 1.38; Hf 1.79; O 2.45; O 2.52; O 2.57; O 2.61; O 2.63; O 2.65"}, "electrons_that_the_electrode's_own_atoms_gain_at_the_bottom_and_top_by_Bader": [0.04, 0.87], "cation_planes_from_the_bottom": {"height_A": [0.0, 2.46, 5.08, 7.62, 10.16, 12.71, 15.26, 17.72], "cations'_offset_above_their_layer's_anions_A": [null, 0.08, 0.17, 0.17, 0.17, 0.17, 0.16, null], "that_offset_in_the_bulk_A": [0.29, 0.29, 0.29, 0.29, 0.29, 0.29, 0.29, 0.29], "states_at_the_Fermi_level_per_eV_and_cation": [0.052, 0.0031, 0.00037, 2.5e-05, 1.4e-05, 0.00013, 0.0026, 0.044], "cations'_mean_Bader_charge_e": [2.65, 2.67, 2.68, 2.67, 2.67, 2.67, 2.66, 2.61], "that_offset_without_the_defect_A": [null, 0.09, 0.18, 0.18, 0.18, 0.18, 0.17, null], "the_defect's_shift_of_the_bands_against_the_Fermi_level_eV": [-0.02, -0.02, -0.03, -0.05, -0.06, -0.08, -0.11, -0.14]}}, "r²SCAN+rVV10_structure": {"formula": "O155Hf24Zr24Ir30", "cell_A": [[5.245, 0.0, 0.0], [0.005, 15.105, 0.0], [1.641, 3.574, 32.434]], "only_these_atoms_are_printed": "those within 4.5 Å of the defect", "the_emptied_site_x_y_z_A": [5.11, 8.63, 18.97], "atoms_x_y_z_A": "Zr 2.32 7.59 15.42; Hf 4.89 9.90 15.43; O 3.16 10.93 15.96; O 0.78 6.30 16.20; O 3.49 6.16 16.39; O 0.71 11.36 16.39; O 1.10 8.74 16.65; O 3.80 8.68 16.82; Hf 5.08 7.30 17.77; Zr 2.32 10.08 17.83; Hf 5.25 12.68 17.92; O 3.71 11.32 18.49; O 1.52 6.31 18.61; O 4.16 5.95 19.04; O 0.85 11.00 19.12; O 2.52 8.61 19.27; Ir 0.70 9.09 19.96; Ir 2.67 6.80 20.19; Ir 4.49 11.74 20.33; O 4.49 9.89 20.99; O 1.04 7.49 21.05; O 3.71 7.47 21.73; O 1.92 9.97 21.87; Ir 0.11 6.76 22.59; Ir 3.59 9.25 22.59; O 5.22 8.52 23.46"}, "run_times": ["r²SCAN+rVV10 relaxation of the film's bulk crystal in VASP (12 atoms): 974 s on 32 vCPUs (AMD EPYC).", "r²SCAN+rVV10, PBEsol, LDA, RPBE, TASK band edges of the film's bulk crystal in VASP (12 atoms): 110 s on 32 vCPUs (AMD EPYC).", "HSE06 band edges of the film's bulk crystal in VASP (12 atoms): 2,856 s on 32 vCPUs (AMD EPYC).", "r²SCAN+rVV10 Berry phases and PBEsol optical permittivity of the film's bulk crystal in VASP (12 atoms): 1,084 s on 32 vCPUs (AMD EPYC).", "r²SCAN+rVV10 relaxation of an electrode's bulk crystal in VASP (6 atoms): 997 s on 16 vCPUs (AMD EPYC).", "r²SCAN+rVV10 relaxation and single points of a molecule in VASP (2 atoms): 313 s on 16 vCPUs (AMD EPYC).", "search for an interface's structure with the learned potential PET-MAD, 2 runs (162 atoms): 953 to 1,200 s each on 32 vCPUs (AMD EPYC).", "first relaxation of a capacitor with the learned potential PET-MAD, 8 runs (198 to 234 atoms): 18 to 46 s each on 8 vCPUs (AMD EPYC).", "r²SCAN+rVV10 relaxation of a capacitor in VASP, with steps from PET-MAD, 14 runs (198 to 234 atoms): 1,757 to 7,616 s each on 32 vCPUs (AMD EPYC, Intel Xeon).", "search for a defect's site with the learned potential PET-MAD, 3 runs (234 atoms): 162 to 207 s each on 32 vCPUs (AMD EPYC, Intel Xeon).", "r²SCAN+rVV10 single point of a capacitor in VASP, with Bader charges by critic2, 2 runs (233 to 234 atoms): 1,632 to 2,384 s each on 32 vCPUs (AMD EPYC).", "PBEsol, LDA, RPBE single points of a capacitor in VASP, 2 runs (233 to 234 atoms): 1,470 to 2,186 s each on 32 vCPUs (Intel Xeon).", "PBEsol single point of a capacitor in VASP, 2 runs (233 to 234 atoms): 2,433 to 2,792 s each on 32 vCPUs (AMD EPYC).", "r²SCAN+rVV10 single point of a capacitor with spin in VASP, 2 runs (233 to 234 atoms): 2,274 to 3,053 s each on 32 vCPUs (AMD EPYC).", "tighter r²SCAN+rVV10 single point of a capacitor with spin in VASP, 2 runs (233 to 234 atoms): 6,689 to 7,747 s each on 32 vCPUs (AMD EPYC).", "TASK single point of a capacitor in VASP (234 atoms): 2,068 s on 32 vCPUs (AMD EPYC).", "r²SCAN+rVV10 band edges and Berry phase of a crystal that repeats the film's middle in VASP (12 atoms): 101 s on 32 vCPUs (AMD EPYC)."]}